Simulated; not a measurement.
{"property": "local vibrational modes of a defect", "host": "monoclinic ZrO₂", "formula": "ZrO2", "defect": "Al on a site of Zr paired with an interstitial H", "symbol": "Al_Zr–H_i", "charge": "0", "space_group_of_the_host": "P2_1/c", "series": ["Local modes of an interstitial H paired with another defect, in monoclinic ZrO₂", "Local modes of Al_Zr–H_i in monoclinic ZrO₂, by charge", "Local modes of Al_Zr–H_i(0) across hosts"], "method": "Every value is calculated by DFT, and not measured, in the plane-wave PAW program VASP 6.6.1, and is in the meta-GGA r²SCAN unless it's under another method's name. The cell has 144 sites, on the lattice of r²SCAN in our DFT code, with one mean-value k-point, a cutoff of 500 eV and the PAW files Al, H_GW, O_GW_new and Zr_sv_GW. Each run began with a rough one in PBEsol. The form and spin that it starts from were the lowest at this charge in HSE06, in a search of many sites, shapes and spins in our DFT code, on an earlier build, in which this charge is stable for some Fermi levels. That leaves out states whose carrier spreads into the host's bands. Such a search misses a lower form in about 4% of cases. r²SCAN relaxed that start, and moved each light atom (H#2 and Al#1) by ±0.02 Å along three axes. The other force constants began as the perfect supercell's in r²SCAN, with guessed springs for new bonds. Those that a local mode needs were then calculated, by further moves along it, until at least 95% of it lay along calculated moves. That analysis is by our own code. To compare methods, r²SCAN, the screened hybrid HSE06 and the GGAs PBEsol and RPBE were each set to relax the defect in a cell of 72 sites with one k-point, and to move it there along the highest of those modes, up to three (only the highest of a degenerate set), allowing for a small change in their shape. All keep that one lattice. Each method's own would change its values. A stretch's anharmonic levels solve Schrödinger's equation on r²SCAN's curve along that mode alone. That leaves out its coupling to bends, rotation and the neighbours' own motion, which matters most for H between two atoms or in a strong hydrogen bond. There is no dispersion term, spin–orbit coupling, temperature or zero-point expansion of the lattice.", "lab_check": "For modes of H, r²SCAN passed a check against 43 measured lines, mostly stretches, in Si, Ge, III–V and II–VI compounds and oxides. Taking the anharmonic fundamental where one is given, it was 3.3% off on average and 12% at worst, and its changes between defects in one host were 15% off, with the right sign in all 61 that were over 3%. Ten of those stretches have only a harmonic value, which was 5% too high on average. With the same anharmonic shifts, HSE06 was about 4% off (mostly too high), PBEsol 6% (mostly too low) and RPBE 3%. For modes of heavier atoms, r²SCAN passed a check against 45 measured lines in semiconductors, with none in an oxide. It found no mode for one. Its harmonic values of the rest were 2.0% off on average and 9% at worst, and its changes between defects in one host were 8% off, with the right sign in 269 of the 270 that were over 3%. HSE06 was about 2% off, and PBEsol and RPBE 3 to 4% too low. Over both H and heavier atoms, 45 isotope shifts were 4.6% off. Most of the measured lines were read in abstracts, reviews and tables, and no mode in a gap of the host's bands was among them.", "known_error": "Most defects' modes in such crystals differ by under 3% between this cell and a smaller one. But among those for which the smaller was given up, as here, they differed by up to 15%, and no cell larger than this one was tried. Harder PAW files at 950 eV changed 115 defects' modes by 0.5% on average and 7% at most. Moving every atom changed three defects' by at most 0.2%. A mode near a band's edge can count as local in one cell and not in another, and one can be missed if it's weakly localised, above all in a gap, or if it lies mostly on a displaced neighbour. Under 1,000 cm⁻¹ HSE06's values, which come from its forces, are now and then rough. ", "definitions": "A local mode here lies outside the perfect crystal's phonon bands (over 1% above their top, or in a gap and 2.5% clear of them), and has at least 30% of its kinetic energy on the light atoms and their neighbours. The defect's other atoms may have modes of their own, which are given apart, and only where they were calculated and lie over 2% above the bands. The point group is that of the atoms within about 3 Å of the defect, to 0.05 Å. Modes that it makes degenerate are given as one, at their mean, since the cell's shape and its k-points can split them, and can lower the point group too. Wavenumbers are harmonic unless they're called anharmonic, and are for each element's commonest isotope. Whether a mode shows in infrared absorption or Raman scattering isn't calculated. A light atom's force constants and own wavenumbers are with every other atom held, along its three principal axes, and aren't lines of a spectrum. Its quartiles are those of the wavenumbers among which its kinetic energy along that axis is shared once all atoms move. Inside the host's bands these are rough, since they rest mostly on the perfect crystal's force constants, and are no sharp lines. A small v is a vacancy.", "notes": ["A smaller cell, of 72 sites, was tried first and given up. A light atom's bond came out 1.6% off the search's."], "structure_in_r²SCAN": {"shape": "One Al lies 0.41 Å from a 7-fold site of Zr, with 6 O at 1.88 to 2.12 Å and 1 H at 2.26 Å. One H lies between the sites, with 1 O at 0.97 Å. Those two atoms are 2.26 Å apart.", "point_group": "C1", "atoms_Å": {"Al#1": "0.000 0.000 0.000", "H#2": "-1.656 -0.723 1.365", "O#3": "-1.125 -1.469 1.040", "O#4": "-1.657 0.880 0.015", "O#5": "1.032 1.321 -0.918", "O#6": "-0.735 -0.813 -1.584", "O#7": "1.453 -1.231 -0.525", "O#8": "0.667 1.047 1.607"}, "largest_force_left_eV/Å": 0.006}, "electrons_in_r²SCAN": {"net_spin_μB": 0, "least_gap_within_one_spin_at_the_k_point_eV": 4.23, "energies_of_other_net_spins_above_it_unrelaxed_with_72_sites_and_one_k_point_eV": {"2 μB": 4.37}}, "top_of_the_host's_phonon_bands_in_r²SCAN": "806 cm⁻¹, from the force constants of a perfect cell of 144 sites. Those lack the long-range field of the longest longitudinal optical waves, which may lie higher, or in a gap. Without that field a gap among the optical bands can also close, and a mode in it then isn't listed.", "local_modes": [{"r²SCAN_wavenumber_cm⁻¹": 3644, "degeneracy": 1, "lies": "352% above the host's phonon bands", "motion": "It mainly stretches O#3–H#2.", "shares_of_its_kinetic_energy": {"H#2": 0.94, "O#3": 0.06}, "moves_for_a_longest_of_1": {"H#2": "-0.55 0.76 0.35", "O#3": "0.03 -0.05 -0.02"}, "changes_of_bonds_with_those_moves": {"H#2–O#3": 1.06, "Al#1–H#2": 0.37}, "isotopes_in_r²SCAN": [{"change": "D in place of H at H#2", "wavenumber_cm⁻¹": 2649, "shift_cm⁻¹": -995.5, "ratio_of_H's_to_D's": 1.376}, {"change": "¹⁸O in place of ¹⁶O at O#3", "wavenumber_cm⁻¹": 3633, "shift_cm⁻¹": -11.2}], "anharmonic_in_r²SCAN": {"fundamental_cm⁻¹": 3485, "change_from_the_harmonic_%": -4.4, "first_overtone_cm⁻¹": 6804, "fundamental_with_D_cm⁻¹": 2566, "ratio_of_H's_to_D's": 1.358, "change_in_O#3–H#2_in_Å_and_energy_in_eV": ["-0.251 2.902", "-0.126 0.499", "0.000 0.000", "0.126 0.278", "0.251 0.859", "0.377 1.518"]}, "by_method_with_72_sites_and_one_k_point_cm⁻¹": {"r²SCAN": 3656, "HSE06": 3734, "PBEsol": 3486, "RPBE": 3564}, "methods'_range_as_%_of_their_mean": 6.9}, {"r²SCAN_wavenumber_cm⁻¹": 964, "degeneracy": 1, "lies": "20% above the host's phonon bands", "motion": "H#2 moves across its bond to O#3: a bend, or wag.", "shares_of_its_kinetic_energy": {"H#2": 0.93, "O#3": 0.02, "Al#1": 0.02}, "moves_for_a_longest_of_1": {"H#2": "-0.73 -0.64 0.26"}, "changes_of_bonds_with_those_moves": {"Al#1–H#2": 0.92}, "isotopes_in_r²SCAN": [{"change": "D in place of H at H#2", "no_value": "It then mixes with other modes, or no longer counts as local."}, {"change": "¹⁸O in place of ¹⁶O at O#3", "wavenumber_cm⁻¹": 963, "shift_cm⁻¹": -1.1}], "by_method_with_72_sites_and_one_k_point_cm⁻¹": {"r²SCAN": 959, "HSE06": 947, "PBEsol": 918, "RPBE": 948}, "methods'_range_as_%_of_their_mean": 4.3}], "light_atoms_in_r²SCAN": [{"atom": "H#2", "neighbours_Å": {"O#3": 0.971}, "nearest_N_O_or_F_that_it_faces": "O#4, at 2.10 Å from it and 2.62 Å from O#3, with an angle of 112° at the H", "principal_axes": [{"axis": "-0.55 0.76 0.35", "force_constant_eV/Å²": 46.5, "own_wavenumber_cm⁻¹": 3543, "quartiles_cm⁻¹": [3640, 3640, 3640]}, {"axis": "0.73 0.64 -0.24", "force_constant_eV/Å²": 3.26, "own_wavenumber_cm⁻¹": 938, "quartiles_cm⁻¹": [960, 960, 960]}, {"axis": "0.40 -0.12 0.91", "force_constant_eV/Å²": 0.98, "own_wavenumber_cm⁻¹": 515, "quartiles_cm⁻¹": [410, 550, 590]}], "harmonic_zero_point_energy_saved_by_D_meV": 88}, {"atom": "Al#1", "neighbours_Å": {"O#4": 1.877, "O#5": 1.911, "O#6": 1.926, "O#7": 1.975, "O#8": 2.03, "O#3": 2.122, "H#2": 2.264}, "principal_axes": [{"axis": "-0.97 0.16 0.16", "force_constant_eV/Å²": 17.7, "own_wavenumber_cm⁻¹": 422, "quartiles_cm⁻¹": [290, 390, 470]}, {"axis": "0.22 0.72 0.65", "force_constant_eV/Å²": 12.5, "own_wavenumber_cm⁻¹": 355, "quartiles_cm⁻¹": [250, 340, 400]}, {"axis": "0.01 -0.67 0.74", "force_constant_eV/Å²": 12.0, "own_wavenumber_cm⁻¹": 348, "quartiles_cm⁻¹": [240, 310, 380]}]}], "bonds_by_method_with_72_sites_and_one_k_point_Å": {"H#2–O#3": {"r²SCAN": 0.971, "HSE06": 0.967, "PBEsol": 0.986, "RPBE": 0.978}, "H#2···O#4": {"r²SCAN": 2.128, "HSE06": 2.147, "PBEsol": 2.097, "RPBE": 2.091}, "mean from Al#1 to O#4, O#5 and O#6": {"r²SCAN": 1.908, "HSE06": 1.908, "PBEsol": 1.919, "RPBE": 1.918}}, "host_crystal": {"primitive_cell_Å": ["5.1534 0.0000 -0.0098", "0.0000 5.2249 0.0000", "-0.8617 0.0000 5.2606"], "supercell_matrices": {"144 sites": [[-1, -2, -1], [1, -2, 1], [-2, 1, 1]], "72 sites": [[-1, 1, 1], [-1, -1, 1], [1, 0, 2]]}}, "run_times": ["r²SCAN relaxation, force constants and local modes, in VASP, in the small cell (73 atoms): 3,068 s on 16 vCPUs (AMD EPYC).", "r²SCAN relaxation, force constants and local modes, in VASP, in the main cell (145 atoms): 4,265 s on 32 vCPUs (Intel Xeon).", "r²SCAN relaxation and displacements, in VASP, in the small cell (73 atoms): 1,303 s on 16 vCPUs (AMD EPYC).", "HSE06 relaxation and displacements, in VASP, in the small cell (73 atoms): 2,385 s on 32 vCPUs (AMD EPYC).", "PBEsol relaxation and displacements, in VASP, in the small cell (73 atoms): 549 s on 16 vCPUs (Intel Xeon).", "RPBE relaxation and displacements, in VASP, in the small cell (73 atoms): 347 s on 16 vCPUs (AMD EPYC).", "r²SCAN single point at another spin, in VASP, in the small cell (73 atoms): 228 s on 16 vCPUs (AMD EPYC)."]}